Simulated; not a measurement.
{"property": "nucleation of a metal on a surface: a small cluster, flat against heaped", "metal": "In", "atoms": 6, "substrate": "monolayer MoSe₂", "series": ["In clusters on monolayer MoSe₂, by the number of atoms", "Clusters of 6 atoms on monolayer MoSe₂, by the metal", "Clusters of 6 In atoms, by the substrate"], "slab": "It's one free-standing layer. Its cell has 48 atoms.", "method": "Plane-wave PAW DFT in our DFT code, with a dipole correction, a 2×2 k-mesh and 0.03 eV of Gaussian smearing, from which the energies are extrapolated to none. r²SCAN+rVV10 (cutoff 450 eV) chose the structures. PBEsol (420 eV) and rev-vdW-DF2 (420 eV) relaxed those again wherever they give a value, with no wider search. Each of these has its own lattice constant. HSE06+D3(BJ) (420 eV) gives single points on r²SCAN+rVV10's structures. In our DFT code each final energy had a search for lower electronic states with collinear spins, which doesn't try every magnetic order. There is no spin–orbit, zero-point or thermal term, and no vibrations were calculated. The free atom is in each method's lowest state, which needn't be the real atom's.", "search": "The learned potentials PET-MAD-S v1.6.0 and PET-OMat-S v1.0.0 (with D3) and a third one relaxed 510 random, grown and altered starts, and any that split or came within 4.3 Å of its periodic image was dropped. r²SCAN+rVV10 at 450 eV on a 1×1 k-mesh shifted off Γ began to relax 21 of their low structures, and went on with 8, of which 4 had the full settings. A potential also chose some of the relaxations' steps, but every structure here ends on DFT's own forces (at most 0.06 eV/Å, or 0.08 in the other relaxed methods).", "definitions": "A cluster is heaped if an atom sits on top of others, or stands over 1.2 Å above one and clearly further from the slab, so an upright one counts. Any other is called flat, and can be tilted, puckered or even three-dimensional. Either may be a saddle. One under which a bond of the slab has parted counts apart, as reacted. Reactions, alloying and defects weren't searched for. But for their difference, the energies are of the lower of flat and heaped, and a positive binding is a gain.", "known_errors": "This method missed our own marks against measurements. In r²SCAN+rVV10, dimers' binding on metals had a median error of 47% (0.09 eV; always guessing the measured median gives 34%), too strong in 6 of 14, with the right sign in 10 of 11 changes over 0.1 eV. Lone atoms' binding, nearly all on metals, had a median error of 26% (0.53 eV; always guessing the measured median gives 15%), too strong in 21 of 26, with the right sign in 48 of 62 changes over 0.1 eV. Whether the flat cluster of six is the lower gave the observed wetting in 50 of 59 pairs, and wrongly said 'wets' in 9 and 'does not wet' in 0, while guessing that metals alone are wetted gets 50. No nitride, silica or passivated face was among these. A search of twice the effort from another seed, on 25 random pairs of this sort, ended over 0.1 eV lower for 8 of 129 structures and as much higher for 1 (by at most 1.2 eV, or 11% of that one's binding against free atoms). It found 6 forms that the first hadn't, and missed 3. With a denser mesh (and a metal one layer thicker) or a wider sheet, the binding per atom of 12 clusters of four against free atoms moved by at most 0.09 eV (2%). Heaped less flat moved by at most 0.11 eV (10% of its mean size), but for one case whose new search missed the lowest heap, by 2.0 eV.", "doubts": ["Some of these results are doubtful; see the notes after them."], "energies_eV": {"heaped less flat, for the whole cluster (positive if flat is lower)": {"r²SCAN+rVV10": 0.03, "PBEsol": -0.25, "rev-vdW-DF2": -0.09, "HSE06+D3(BJ)": 0.31}, "binding per atom, against lone adatoms": {"r²SCAN+rVV10": 0.63, "PBEsol": 0.72, "rev-vdW-DF2": 0.59, "HSE06+D3(BJ)": 0.43}, "binding of the last atom, against a lone adatom": {"r²SCAN+rVV10": 0.98, "PBEsol": 1.2, "rev-vdW-DF2": 0.92}, "binding per atom, against free atoms": {"r²SCAN+rVV10": 1.85, "PBEsol": 1.93, "rev-vdW-DF2": 1.76, "HSE06+D3(BJ)": 1.96}, "binding against two clusters, of 4 and 2 atoms": {"r²SCAN+rVV10": 1.31, "PBEsol": 1.51, "rev-vdW-DF2": 1.17, "HSE06+D3(BJ)": 1.19}, "binding against two clusters, of 3 and 3 atoms": {"r²SCAN+rVV10": 1.88, "PBEsol": 2.07, "rev-vdW-DF2": 1.69}}, "agreement_on_the_sign": {"heaped less flat, for the whole cluster (positive if flat is lower)": "the methods disagree", "binding per atom, against lone adatoms": "all 4 methods agree"}, "structures_in_r²SCAN+rVV10": {"surface_cell_ang": [[13.22, 0.0], [6.61, 11.44]], "flat": {"shape": "planar", "raised_atoms": 0, "distances_between_neighbours_ang": [2.98, 2.99, 3.07, 3.09, 3.1, 3.12, 3.14, 3.51, 3.62], "each_atom's_nearest_in_the_slab_ang": ["Se 2.81", "Se 2.91", "Se 2.97", "Se 2.97", "Se 2.90", "Se 2.97"], "heights_over_the_clean_slab's_highest_atom_but_H_ang": [2.67, 2.78, 2.95, 2.96, 2.87, 2.93], "largest_move_of_a_slab_atom_but_H_ang": 0.08, "bader_charge_e": 0.79, "atoms'_Hirshfeld_moments_muB": [0.0, 0.0, 0.0, 0.0, 0.0, 0.0], "moment_of_the_cell_muB": 0.0, "highest_filled_and_lowest_empty_level_on_the_mesh_from_the_vacuum_eV": [-4.04, -3.75], "binding_within_the_cluster_lifted_off_and_frozen_eV": 8.5, "binding_of_that_frozen_cluster_to_the_slab_eV": 2.6, "distance_to_its_periodic_image_ang": 6.6, "atoms_from_its_middle_ang": ["In -0.42 0.84 -0.19", "In 1.00 -1.96 -0.08", "In -3.42 0.27 0.09", "In 3.02 0.23 0.10", "In -1.93 -2.44 0.01", "In 1.75 3.06 0.07"], "nearest_slab_atoms_ang": ["Se -0.14 0.34 -2.94", "Se -1.76 -2.51 -2.89", "Se 1.50 -2.50 -2.89", "Se -3.39 0.32 -2.88", "Se 1.51 3.17 -2.88", "Se 3.14 0.34 -2.87"]}, "heaped": {"shape": "three-dimensional", "raised_atoms": 2, "distances_between_neighbours_ang": [2.89, 2.9, 2.91, 2.92, 2.92, 2.93, 2.95, 3.73, 3.74], "each_atom's_nearest_in_the_slab_ang": ["Se 3.25", "Se 3.00", "Se 5.24", "Se 2.99", "Se 3.22", "Se 5.25"], "heights_over_the_clean_slab's_highest_atom_but_H_ang": [2.86, 2.87, 5.1, 2.87, 2.87, 5.1], "largest_move_of_a_slab_atom_but_H_ang": 0.05, "bader_charge_e": 0.62, "atoms'_Hirshfeld_moments_muB": [0.0, 0.0, 0.0, 0.0, 0.0, 0.0], "moment_of_the_cell_muB": 0.0, "highest_filled_and_lowest_empty_level_on_the_mesh_from_the_vacuum_eV": [-4.28, -3.71], "binding_within_the_cluster_lifted_off_and_frozen_eV": 9.44, "binding_of_that_frozen_cluster_to_the_slab_eV": 1.63, "distance_to_its_periodic_image_ang": 8.5, "atoms_from_its_middle_ang": ["In -1.50 -1.85 -0.75", "In -1.44 1.88 -0.74", "In -1.44 0.02 1.49", "In 1.48 1.85 -0.75", "In 1.45 -1.90 -0.74", "In 1.45 0.00 1.49"], "nearest_slab_atoms_ang": ["Se 1.66 1.09 -3.63", "Se -1.61 1.09 -3.63", "Se 0.03 -1.73 -3.63", "Se -3.27 -1.75 -3.60", "Se 3.33 -1.75 -3.60"]}}, "states_in_HSE06+D3(BJ)": {"flat": {"moment_of_the_cell_muB": 0.0, "highest_filled_and_lowest_empty_level_on_the_mesh_from_the_vacuum_eV": [-4.0, -3.57]}, "heaped": {"moment_of_the_cell_muB": 0.0, "highest_filled_and_lowest_empty_level_on_the_mesh_from_the_vacuum_eV": [-4.26, -3.52]}, "clean slab": {"band_edges_from_the_vacuum_on_a_3x3_mesh_through_Gamma_eV": [-5.72, -3.81]}, "D3's_part_of_heaped_less_flat_which_can_jump_with_coordination_eV": 0.59}, "lone_adatom": {"binding_against_the_free_atom_eV": {"r²SCAN+rVV10": 1.22, "PBEsol": 1.21, "rev-vdW-DF2": 1.17, "HSE06+D3(BJ)": 1.52}, "in_r²SCAN+rVV10": {"each_atom's_nearest_in_the_slab_ang": ["Se 2.94, Se 2.94, Se 3.04"], "heights_over_the_clean_slab's_highest_atom_but_H_ang": [2.25], "largest_move_of_a_slab_atom_but_H_ang": 0.12, "bader_charge_e": 0.63, "atoms'_Hirshfeld_moments_muB": [0.1], "moment_of_the_cell_muB": 1.0, "highest_filled_and_lowest_empty_level_on_the_mesh_from_the_vacuum_eV": [-3.66, -3.4]}}, "free_atom's_unpaired_electrons": {"r²SCAN+rVV10": 1.0, "PBEsol": 1.0, "rev-vdW-DF2": 1.0, "HSE06+D3(BJ)": 1.0, "r²SCAN+rVV10 in VASP": 1.0}, "clean_slab_in_r²SCAN+rVV10": {"band_edges_from_the_vacuum_on_a_3x3_mesh_through_Gamma_eV": [-5.58, -4.01]}, "other_runs": "Those of the lone adatom, the clean slab and the other references are in this pair's record of two atoms, and each smaller cluster's in its own.", "notes_on_the_results": {"doubts": ["With 5 and 6 In a learned potential gave a lower structure that came too near its periodic image, such as an endless chain, so a larger cell may hold a lower and longer shape.", "The program questioned the state or energy of the lone adatom in HSE06+D3(BJ) (dispersion_reference_change), the flat cluster of 5 in r²SCAN+rVV10 (unconfirmed_state) and the heaped cluster of 5 in r²SCAN+rVV10 (unconfirmed_state)."]}, "run_times": ["relaxations with a learned potential, and not DFT, 5 runs (54 atoms): 1 to 15 s each on one shared H100.", "search for a cluster's structures on the learned potential PET-MAD-S v1.6.0 (54 atoms): 195 s on 8 vCPUs (Intel Xeon).", "search for a cluster's structures on the learned potential PET-OMat-S v1.0.0 (54 atoms): 192 s on 8 vCPUs (AMD EPYC).", "r²SCAN+rVV10 points of a first look at a cluster, in our DFT code, 8 runs (54 atoms): 11 to 27 s each on one H100.", "r²SCAN+rVV10 points of a first look at a cluster (first steps chosen on PET-MAD-S v1.6.0, corrected to them), in our DFT code, 6 runs (54 atoms): 19 to 24 s each on one H100.", "r²SCAN+rVV10 points of a first look at a cluster (first steps chosen on PET-OMat-S v1.0.0, corrected to them), in our DFT code, 7 runs (54 atoms): 17 to 24 s each on one H100.", "r²SCAN+rVV10 points that relax a cluster (first steps chosen on PET-OMat-S v1.0.0, corrected to them), in our DFT code (54 atoms): 23 s on one H100.", "r²SCAN+rVV10 points that relax a cluster, in our DFT code, 5 runs (54 atoms): 9 to 20 s each on one H100.", "r²SCAN+rVV10 points that relax a cluster (first steps chosen on PET-MAD-S v1.6.0, corrected to them), in our DFT code, 2 runs (54 atoms): 14 to 15 s each on one H100.", "r²SCAN+rVV10 points that relax a cluster, with the search for lower states, in our DFT code, 2 runs (54 atoms): 23 to 24 s each on one H100.", "r²SCAN+rVV10 points that relax a cluster, with the search for lower states (first steps chosen on PET-OMat-S v1.0.0, corrected to them), in our DFT code (54 atoms): 31 s on one H100.", "r²SCAN+rVV10 points that relax a cluster, with the search for lower states (first steps chosen on PET-MAD-S v1.6.0, corrected to them), in our DFT code (54 atoms): 38 s on one H100.", "PBEsol points that relax a cluster, with the search for lower states (first steps chosen on PET-OMat-S v1.0.0, corrected to them), in our DFT code (54 atoms): 20 s on one H100.", "rev-vdW-DF2 points that relax a cluster, with the search for lower states (first steps chosen on PET-OMat-S v1.0.0, corrected to them), in our DFT code (54 atoms): 24 s on one H100.", "HSE06+D3(BJ) single point of a cluster on its slab, with the search for lower states, in our DFT code, 2 runs (54 atoms): 47 to 51 s each on one H100.", "r²SCAN+rVV10 single points of a cluster lifted off its slab, with the search for lower states, in our DFT code, 2 runs (6 atoms): 13 to 16 s each on one H100.", "PBEsol points that relax a cluster, with the search for lower states, in our DFT code (54 atoms): 17 s on one H100.", "rev-vdW-DF2 points that relax a cluster, with the search for lower states, in our DFT code (54 atoms): 23 s on one H100."]}